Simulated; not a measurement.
{"material": "P-3m1 Sb₂Te(0001) on C2/c Nb₂O₅(100)", "family": "metals on semiconductors and insulators", "design": {"substrate": "Nb2O5", "film": "Sb2Te", "fit": 1}, "method": "One abrupt interface between two stoichiometric slabs in vacuum, at 0 K, with the film strained to the substrate. Indices are on the axes of each space group's standard setting. Each crystal was relaxed beforehand in r²SCAN+rVV10 in VASP. The learned potential PET-MAD ranked its faces and endings, and with D3 chose the arrangement, and but for magnetic metals and some other magnets set the film's thinning and inner displacements and each slab's far face, which DFT holds as they are. r²SCAN+rVV10 in our DFT code (PAW, 480 eV, dipole correction) relaxed up to 6 Å on each side of the interface, and the same atoms of each slab alone, for up to three pairs of endings. The values are those of the pair with the highest work of separation less the cost of its two cuts, which is the potential's less what the bare slabs gain in DFT. Band edges are those of the unstrained bulk crystals in HSE06, plus any spin–orbit shift from r²SCAN in VASP, lined up by the atoms' potentials in each slab's middle, and followed to the interface along any field there.", "check_against_measurements": {"summary": "The barriers were compared with published measurements on 249 pairs, whatever face was measured and with a pair's two barriers related by its measured gap, and were 0.45 eV off for electrons and 0.53 for holes (root mean square), with the largest misses on wide gaps. Their differences between two substrates under one metal beat predicting none, though for electrons only narrowly without the gaps of over 5 eV, but those between two metals on one substrate didn't: they were 0.44 eV off against 0.38, though 70% of those measured at 0.2 eV or more had the right sign. The works were compared with those of 62 pairs, mostly from liquid drops on ceramics or glass and then raised by 28% (the median by which the solid metals' calculated surface energies exceed their liquids' measured surface tensions), and were 0.76 J/m² too high on average, most of all on nitrides, SiC and diamond, and their differences were worse than predicting none (1.04 against 0.54 J/m²). The dipole is unchecked. Where two metals' barriers were calculated to differ by 0.65 eV or more, the measured difference was typically a third of that, so a ranking of metals is the calculation's, and may not hold in real contacts. The 25 electron barriers that were calculated at 0.6 eV or less, with 1.5 eV or more for holes, were 0.5 eV too low on average. About a fifth of the library was added after this comparison: most of its magnets, ordered alloys and semimetals, every crystal of over 24 atoms, and those with Pr, Nd or a noble gas. Eleven electron barriers with those metals, seven of them Cr's, were then 0.77 eV off, or 0.43 without Cr on BN, which was 2.2 eV too low. Three more were stopped unfinished.", "properties": {"electron barrier": {"bar": "missed, with an error in a change of substrate of 0.63 eV, against a bar of 0.40 and 1.31 for predicting no change", "least_change_taken_as_resolved": "0.65 eV"}, "hole barrier": {"bar": "missed, with an error in a change of substrate of 0.80 eV, against a bar of 0.40 and 1.71 for predicting no change", "least_change_taken_as_resolved": "0.8 eV"}}, "failed": {"a barrier's change between two metals on one substrate": "an error of 0.44 eV, against a bar of 0.40 and 0.38 for predicting no change", "work of separation": "an error in a change of 1.04 J/m², against a bar of 0.45 and 0.54 for predicting no change"}}, "known_limit": "Against measurements of liquid metals on crystals with a gap, this method's works of separation did worse than predicting no change. They are those of ideal, clean faces, and can be many times the measured ones, above all on diamond, SiC and nitrides. Our DFT code often warns that a k-mesh, which is shifted off Γ, lacks the crystal's symmetry. For 107 bulk crystals with that warning, the HSE06 gaps were within 0.1 eV of VASP's. Its effect on the slabs is untested.", "warnings": ["Nothing tests how far the two crystals would react in time, or whether this interface could be grown. Other faces, endings or oxygen contents can give very different values."], "caution": "Some of these results are doubtful; see the notes after them.", "substrate": {"formula": "Nb2O5", "space_group": "C2/c", "lattice_lengths_A": [12.77, 4.868, 5.545], "face": "(100)", "cells_in_the_ending": 1, "outer_planes_before_relaxing": "O₂, Nb₂ at 0.8 Å, O₂ at 1.2 Å, O₂ at 2.5 Å", "on_the_relaxed_bare_face": "each element's outermost atom lies at a depth of 0.0 Å for O and 0.8 Å for Nb", "hse06_gap_eV": 4.11, "r2scan_rvv10_gap_without_spin_orbit_coupling_eV": 3.09, "spin_orbit_coupling_included": true, "bare_ionisation_energy_eV": 8.77, "bare_electron_affinity_eV": 4.66}, "film": {"formula": "Sb2Te", "space_group": "P-3m1", "lattice_lengths_A": [4.316, 4.316, 17.768], "face": "(0001)", "cells_in_the_ending": 1, "outer_planes_before_relaxing": "Sb, Sb at 1.5 Å", "on_the_relaxed_bare_face": "each element's outermost atom lies at a depth of 0.0 Å for Sb and 8.2 Å for Te", "note": "The lattice lengths are the unstrained crystal's, and the bare levels the strained film's.", "bare_work_function_eV": 4.11}, "fit": "7 cells of Sb₂Te(0001) on 4 of Nb₂O₅(100), with [1-540] along [001], in 108.0 Å² and 231 atoms; the film is strained by −1.5% and −2.9% in the plane and +3.6% along its normal", "values": {"electron_barrier_eV": 0.21, "hole_barrier_eV": 3.89, "work_of_separation_J_per_m2": 0.33, "shortest_distance_across_A": 3.03, "interface_dipole_eV": -0.76}, "standard_errors": {"electron_barrier_eV": 0.2, "hole_barrier_eV": 0.2, "interface_dipole_eV": 0.2}, "definitions": {"electron_barrier_eV": "The substrate's conduction edge less the Fermi level.", "hole_barrier_eV": "The Fermi level less the substrate's valence edge.", "work_of_separation_J_per_m2": "The energy to part the interface into two relaxed slabs, with the film still strained.", "shortest_distance_across_A": "The shortest distance between an atom of the substrate and one of the film.", "interface_dipole_eV": "How far joining raises the film's levels against the substrate's, from where a common vacuum level puts them.", "standard_errors": "Rough allowances for tied endings, a field in a slab, charge in r²SCAN's bands or a semimetal's gap on the k-mesh. They aren't statistical, and leave out the method's own error."}, "search": ["the learned potential PET-MAD, with D3's dispersion, relaxed 32 placings of 2 pairs of endings, and has a work of separation of 0.43 J/m² for this one", "Nb₂O₅ ends, before relaxing and in one cell of its face, in O₂, Nb₂ at 0.8 Å, O₂ at 1.2 Å, O₂ at 2.5 Å", "Sb₂Te ends, before relaxing and in one cell of its face, in Sb, Sb at 1.5 Å"], "other_endings": ["in the same DFT with Sb₂Te ending in Te, Sb at 1.7 Å, which ranks 0.02 J/m² behind: electron barrier 0.21 eV, hole barrier 3.90 eV, dipole −0.74 eV and work of separation 0.30 J/m², with a bare work function of 4.13 eV for Sb₂Te and Te–O nearest across (its joined cell's furthest atom, of O, moved 0.69 Å; less sure, for charge in r²SCAN's own bands and states deep in a bare slab's gap)"], "bonding": "shortest distance across 3.03 Å (Sb–O, the film's atom first); contacts within 1.17 times their covalent radii and 0.7 Å of both atoms' shortest: Sb–Nb 2.8 per nm² at 3.40–3.54 Å", "structure": {"cell_A": [[0.0, 11.089, 0.0], [-9.736, -5.545, 0.0], [0.0, 0.0, 50.4]], "symbols": "O O Nb Nb O O O O O O Nb Nb O O O O Nb Nb O O O O O O Nb Nb O O O O Nb Nb O O O O O O Nb Nb O O O O Nb Nb O O O O O O Nb Nb O O O O Nb Nb O O O O O O Nb Nb O O O O Nb Nb O O O O O O Nb Nb O O O O Nb Nb O O O O O O Nb Nb O O O O Nb Nb O O O O O O Nb Nb O O O O Nb Nb O O O O O O Nb Nb O O O O Nb Nb O O O O O O Nb Nb O O O O Nb Nb O O O O O O Nb Nb O O O O Nb Nb O O O O O O Nb Nb O O Te Sb Te Sb Te Sb Sb Sb Sb Te Sb Te Sb Te Sb Sb Sb Sb Te Sb Te Sb Te Sb Sb Sb Sb Te Sb Te Sb Te Sb Sb Sb Sb Te Sb Te Sb Te Sb Sb Sb Sb Te Sb Te Sb Te Sb Sb Sb Sb Te Sb Te Sb Te Sb Sb Sb Sb", "substrate_atoms": 168, "positions_from_the_learned_potential_A": [[-4.73, 5.12, 7.31], [-0.14, 2.35, 7.3], [-3.79, 3.54, 8.1], [-1.09, 0.77, 8.11], [-2.54, 2.12, 8.09], [-2.33, 4.9, 8.09], [-0.51, 0.87, 9.9], [-4.36, 3.64, 9.9], [-2.15, 2.78, 11.23], [-2.72, 5.55, 11.23], [-1.18, 1.32, 11.63], [-3.68, 4.09, 11.63], [-0.35, 4.97, 12.44], [-4.52, 2.2, 12.44], [-2.08, 1.14, 13.53], [-2.79, 3.91, 13.53], [-1.26, 4.81, 14.35], [-3.61, 2.03, 14.35], [-0.28, 3.34, 14.73], [-4.59, 0.57, 14.73], [-2.92, 2.5, 16.07], [-1.95, 5.27, 16.07], [-4.59, 4.43, 17.41], [-0.28, 1.66, 17.41], [-3.61, 2.97, 17.79], [-1.26, 0.19, 17.79], [-2.79, 1.09, 18.61], [-2.08, 3.86, 18.61], [-4.52, 2.79, 19.7], [-0.35, 0.03, 19.71], [-3.67, 0.89, 20.47], [-1.2, 3.68, 20.5], [-2.72, 4.99, 20.91], [-2.16, 2.22, 20.91], [-0.57, 4.14, 22.29], [-4.38, 1.38, 22.21], [-2.29, 0.17, 23.9], [-2.59, 2.93, 24.09], [-1.1, 4.24, 24.07], [-3.79, 1.48, 23.96], [-0.18, 2.63, 24.87], [-4.78, 5.38, 24.87], [-4.73, -0.42, 7.31], [-0.14, 7.89, 7.3], [-3.79, -2.01, 8.1], [-1.09, 6.31, 8.11], [-2.54, 7.67, 8.09], [-2.33, -0.65, 8.09], [-0.51, 6.41, 9.9], [-4.36, -1.9, 9.9], [-2.15, 8.32, 11.23], [-2.72, 0.01, 11.23], [-1.18, 6.86, 11.63], [-3.68, -1.45, 11.63], [-0.35, 10.52, 12.44], [-4.52, 7.74, 12.44], [-2.08, 6.69, 13.53], [-2.79, 9.46, 13.53], [-1.26, 10.35, 14.35], [-3.61, 7.58, 14.35], [-0.28, 8.89, 14.73], [-4.59, 6.12, 14.73], [-2.92, 8.04, 16.07], [-1.95, -0.27, 16.07], [-4.59, -1.12, 17.41], [-0.28, 7.2, 17.41], [-3.61, 8.51, 17.79], [-1.26, 5.74, 17.79], [-2.79, 6.63, 18.61], [-2.08, 9.4, 18.61], [-4.52, 8.34, 19.72], [-0.35, 5.57, 19.71], [-3.69, 6.45, 20.51], [-1.19, 9.21, 20.48], [-2.71, -0.56, 20.92], [-2.15, 7.76, 20.92], [-0.46, 9.68, 22.21], [-4.34, 6.88, 22.3], [-2.33, 5.69, 24.16], [-2.62, 8.51, 23.99], [-1.08, 9.82, 23.96], [-3.78, 7.05, 24.07], [-0.25, 8.15, 24.77], [-4.63, -0.14, 24.82], [-9.59, -0.42, 7.31], [-5.01, 7.89, 7.3], [-8.66, -2.01, 8.1], [-5.95, 6.31, 8.11], [-7.41, -3.42, 8.09], [-7.2, -0.65, 8.09], [-5.38, 6.41, 9.9], [-9.22, -1.9, 9.9], [-7.02, -2.77, 11.23], [-7.58, 0.01, 11.23], [-6.05, 6.86, 11.63], [-8.55, -1.45, 11.63], [-5.22, -0.57, 12.44], [-9.38, -3.35, 12.44], [-6.95, 6.69, 13.53], [-7.65, -1.63, 13.53], [-6.13, -0.74, 14.35], [-8.48, -3.51, 14.35], [-5.14, -2.2, 14.73], [-9.46, -4.97, 14.73], [-7.79, -3.04, 16.07], [-6.82, -0.27, 16.07], [-9.46, -1.12, 17.41], [-5.14, 7.2, 17.41], [-8.48, -2.58, 17.79], [-6.13, 5.74, 17.79], [-7.65, 6.63, 18.61], [-6.95, -1.69, 18.61], [-9.39, -2.74, 19.72], [-5.22, 5.58, 19.71], [-8.55, -4.64, 20.49], [-6.06, -1.87, 20.5], [-7.58, -0.56, 20.92], [-7.02, -3.33, 20.92], [-5.38, -1.42, 22.26], [-9.24, -4.16, 22.25], [-7.21, 5.7, 23.95], [-7.45, -2.6, 24.01], [-5.95, -1.28, 24.03], [-8.64, -4.05, 24.01], [-5.08, 8.18, 24.89], [-9.53, -0.13, 24.82], [-9.59, 5.12, 7.31], [-5.01, 2.35, 7.3], [-8.66, 3.54, 8.1], [-5.95, 0.77, 8.11], [-7.41, 2.12, 8.09], [-7.2, 4.9, 8.09], [-5.38, 0.87, 9.9], [-9.22, 3.64, 9.9], [-7.02, 2.78, 11.23], [-7.58, 5.55, 11.23], [-6.05, 1.32, 11.63], [-8.55, 4.09, 11.63], [-5.22, 4.97, 12.44], [-9.38, 2.2, 12.44], [-6.95, 1.14, 13.53], [-7.65, 3.91, 13.53], [-6.13, 4.81, 14.35], [-8.48, 2.03, 14.35], [-5.14, 3.34, 14.73], [-9.46, 0.57, 14.73], [-7.79, 2.5, 16.07], [-6.82, 5.27, 16.07], [-9.46, 4.43, 17.41], [-5.14, 1.66, 17.41], [-8.48, 2.97, 17.79], [-6.13, 0.19, 17.79], [-7.65, 1.09, 18.61], [-6.95, 3.86, 18.61], [-9.39, 2.79, 19.7], [-5.22, 0.02, 19.71], [-8.54, 0.9, 20.48], [-6.06, 3.67, 20.48], [-7.59, 4.99, 20.91], [-7.02, 2.22, 20.92], [-5.35, 4.14, 22.22], [-9.24, 1.36, 22.22], [-7.14, 0.18, 24.01], [-7.49, 2.96, 24.05], [-5.97, 4.25, 23.97], [-8.67, 1.49, 23.99], [-5.1, 2.6, 24.76], [-9.59, 5.39, 24.85], [-7.06, 4.31, 43.1], [-9.37, 5.09, 41.38], [-8.9, 2.71, 39.37], [-7.04, 4.28, 37.4], [-9.35, 5.07, 35.66], [-8.9, 2.7, 32.97], [-7.04, 4.28, 31.41], [-9.32, 5.09, 28.98], [-8.82, 2.67, 27.47], [-0.11, 1.94, 43.1], [-2.41, 2.72, 41.38], [-1.95, 0.33, 39.37], [-0.08, 1.9, 37.4], [-2.4, 2.69, 35.66], [-1.94, 0.33, 32.97], [-0.09, 1.9, 31.4], [-2.39, 2.67, 29.11], [-1.92, 0.34, 27.44], [-5.67, -2.82, 43.1], [-7.98, -2.04, 41.38], [-7.51, 6.67, 39.37], [-5.65, -2.85, 37.4], [-7.96, -2.06, 35.66], [-7.51, 6.67, 32.97], [-5.65, -2.85, 31.4], [-7.97, -2.08, 29.02], [-7.48, 6.67, 27.42], [-2.89, 5.1, 43.1], [-5.19, 5.88, 41.38], [-4.73, 3.5, 39.37], [-2.87, 5.07, 37.4], [-5.18, 5.86, 35.66], [-4.73, 3.5, 32.97], [-2.87, 5.08, 31.41], [-5.15, 5.89, 29.0], [-4.66, 3.47, 27.49], [-8.45, 0.35, 43.1], [-1.02, 6.68, 41.38], [-0.56, 4.29, 39.37], [-8.43, 0.32, 37.4], [-1.01, 6.65, 35.66], [-0.55, 4.29, 32.97], [-8.43, 0.32, 31.41], [-0.97, 6.67, 29.03], [-0.59, 4.25, 27.53], [-4.28, 1.14, 43.1], [-6.58, 1.92, 41.38], [-6.12, -0.46, 39.37], [-4.26, 1.11, 37.4], [-6.57, 1.9, 35.66], [-6.12, -0.46, 32.97], [-4.26, 1.1, 31.41], [-6.53, 1.9, 29.06], [-6.13, -0.49, 27.47], [-1.5, 9.06, 43.1], [-3.8, -1.24, 41.38], [-3.34, 7.46, 39.37], [-1.47, 9.03, 37.4], [-3.79, -1.27, 35.66], [-3.34, 7.46, 32.97], [-1.48, 9.03, 31.4], [-3.78, -1.27, 28.96], [-3.27, 7.42, 27.45]], "relaxed_positions_A": [[-4.73, 5.12, 7.31], [-0.14, 2.35, 7.3], [-3.79, 3.54, 8.1], [-1.09, 0.77, 8.11], [-2.54, 2.12, 8.09], [-2.33, 4.9, 8.09], [-0.51, 0.87, 9.9], [-4.36, 3.64, 9.9], [-2.15, 2.78, 11.23], [-2.72, 5.55, 11.23], [-1.18, 1.32, 11.63], [-3.68, 4.09, 11.63], [-0.35, 4.97, 12.44], [-4.52, 2.2, 12.44], [-2.08, 1.14, 13.53], [-2.79, 3.91, 13.53], [-1.26, 4.81, 14.35], [-3.61, 2.03, 14.35], [-0.28, 3.34, 14.73], [-4.59, 0.57, 14.73], [-2.92, 2.5, 16.07], [-1.95, 5.27, 16.07], [-4.59, 4.43, 17.41], [-0.28, 1.66, 17.41], [-3.61, 2.97, 17.79], [-1.26, 0.19, 17.79], [-2.79, 1.09, 18.61], [-2.08, 3.86, 18.61], [-4.52, 2.8, 19.69], [-0.35, 0.03, 19.7], [-3.68, 0.91, 20.48], [-1.18, 3.7, 20.52], [-2.71, 5.01, 20.9], [-2.16, 2.23, 20.9], [-0.58, 4.15, 22.29], [-4.38, 1.4, 22.19], [-2.27, 0.2, 23.79], [-2.57, 2.95, 24.11], [-1.1, 4.27, 24.1], [-3.78, 1.5, 23.97], [-0.16, 2.64, 24.85], [-4.78, 5.4, 24.86], [-4.73, -0.42, 7.31], [-0.14, 7.89, 7.3], [-3.79, -2.01, 8.1], [-1.09, 6.31, 8.11], [-2.54, 7.67, 8.09], [-2.33, -0.65, 8.09], [-0.51, 6.41, 9.9], [-4.36, -1.9, 9.9], [-2.15, 8.32, 11.23], [-2.72, 0.01, 11.23], [-1.18, 6.86, 11.63], [-3.68, -1.45, 11.63], [-0.35, 10.52, 12.44], [-4.52, 7.74, 12.44], [-2.08, 6.69, 13.53], [-2.79, 9.46, 13.53], [-1.26, 10.35, 14.35], [-3.61, 7.58, 14.35], [-0.28, 8.89, 14.73], [-4.59, 6.12, 14.73], [-2.92, 8.04, 16.07], [-1.95, -0.27, 16.07], [-4.59, -1.12, 17.41], [-0.28, 7.2, 17.41], [-3.61, 8.51, 17.79], [-1.26, 5.74, 17.79], [-2.79, 6.63, 18.61], [-2.08, 9.4, 18.61], [-4.51, 8.35, 19.71], [-0.35, 5.57, 19.71], [-3.7, 6.47, 20.54], [-1.18, 9.23, 20.49], [-2.71, -0.55, 20.9], [-2.15, 7.77, 20.91], [-0.44, 9.69, 22.19], [-4.32, 6.89, 22.3], [-2.32, 5.72, 24.16], [-2.62, 8.54, 23.98], [-1.08, 9.86, 23.95], [-3.77, 7.08, 24.11], [-0.28, 8.16, 24.74], [-4.58, -0.12, 24.79], [-9.59, -0.42, 7.31], [-5.01, 7.89, 7.3], [-8.66, -2.01, 8.1], [-5.95, 6.31, 8.11], [-7.41, -3.42, 8.09], [-7.2, -0.65, 8.09], [-5.38, 6.41, 9.9], [-9.22, -1.9, 9.9], [-7.02, -2.77, 11.23], [-7.58, 0.01, 11.23], [-6.05, 6.86, 11.63], [-8.55, -1.45, 11.63], [-5.22, -0.57, 12.44], [-9.38, -3.35, 12.44], [-6.95, 6.69, 13.53], [-7.65, -1.63, 13.53], [-6.13, -0.74, 14.35], [-8.48, -3.51, 14.35], [-5.14, -2.2, 14.73], [-9.46, -4.97, 14.73], [-7.79, -3.04, 16.07], [-6.82, -0.27, 16.07], [-9.46, -1.12, 17.41], [-5.14, 7.2, 17.41], [-8.48, -2.58, 17.79], [-6.13, 5.74, 17.79], [-7.65, 6.63, 18.61], [-6.95, -1.69, 18.61], [-9.39, -2.73, 19.71], [-5.22, 5.58, 19.7], [-8.56, -4.62, 20.51], [-6.05, -1.85, 20.52], [-7.58, -0.55, 20.91], [-7.02, -3.32, 20.91], [-5.38, -1.41, 22.26], [-9.24, -4.15, 22.24], [-7.2, 5.72, 23.91], [-7.44, -2.57, 23.97], [-5.95, -1.24, 24.05], [-8.62, -4.02, 24.02], [-5.09, 8.2, 24.87], [-9.5, -0.12, 24.8], [-9.59, 5.12, 7.31], [-5.01, 2.35, 7.3], [-8.66, 3.54, 8.1], [-5.95, 0.77, 8.11], [-7.41, 2.12, 8.09], [-7.2, 4.9, 8.09], [-5.38, 0.87, 9.9], [-9.22, 3.64, 9.9], [-7.02, 2.78, 11.23], [-7.58, 5.55, 11.23], [-6.05, 1.32, 11.63], [-8.55, 4.09, 11.63], [-5.22, 4.97, 12.44], [-9.38, 2.2, 12.44], [-6.95, 1.14, 13.53], [-7.65, 3.91, 13.53], [-6.13, 4.81, 14.35], [-8.48, 2.03, 14.35], [-5.14, 3.34, 14.73], [-9.46, 0.57, 14.73], [-7.79, 2.5, 16.07], [-6.82, 5.27, 16.07], [-9.46, 4.43, 17.41], [-5.14, 1.66, 17.41], [-8.48, 2.97, 17.79], [-6.13, 0.19, 17.79], [-7.65, 1.09, 18.61], [-6.95, 3.86, 18.61], [-9.38, 2.8, 19.69], [-5.22, 0.02, 19.7], [-8.55, 0.92, 20.5], [-6.05, 3.69, 20.49], [-7.58, 5.01, 20.9], [-7.02, 2.24, 20.9], [-5.34, 4.16, 22.2], [-9.22, 1.37, 22.23], [-7.11, 0.22, 24.0], [-7.5, 3.0, 24.05], [-5.97, 4.28, 23.97], [-8.67, 1.53, 24.02], [-5.11, 2.61, 24.71], [-9.58, 5.4, 24.81], [-7.09, 4.3, 43.16], [-9.4, 5.08, 41.44], [-8.93, 2.7, 39.43], [-7.07, 4.27, 37.46], [-9.39, 5.05, 35.73], [-8.93, 2.69, 33.04], [-7.07, 4.27, 31.48], [-9.34, 5.06, 28.96], [-8.8, 2.62, 27.53], [-0.14, 1.92, 43.16], [-2.44, 2.7, 41.44], [-1.98, 0.32, 39.43], [-0.12, 1.89, 37.46], [-2.43, 2.68, 35.73], [-1.98, 0.32, 33.04], [-0.12, 1.88, 31.48], [-2.41, 2.64, 29.18], [-1.96, 0.34, 27.46], [-5.7, -2.83, 43.16], [-8.01, -2.05, 41.44], [-7.54, 6.66, 39.43], [-5.68, -2.86, 37.46], [-7.99, -2.08, 35.73], [-7.54, 6.65, 33.04], [-5.69, -2.86, 31.48], [-8.0, -2.11, 29.05], [-7.49, 6.65, 27.42], [-2.92, 5.09, 43.16], [-5.23, 5.87, 41.44], [-4.76, 3.49, 39.43], [-2.9, 5.06, 37.46], [-5.21, 5.85, 35.73], [-4.76, 3.48, 33.04], [-2.9, 5.06, 31.48], [-5.18, 5.88, 29.02], [-4.68, 3.44, 27.59], [-8.48, 0.34, 43.16], [-1.05, 6.66, 41.44], [-0.59, 4.28, 39.43], [-8.46, 0.31, 37.46], [-1.04, 6.64, 35.73], [-0.59, 4.28, 33.04], [-8.46, 0.31, 31.48], [-0.99, 6.65, 29.09], [-0.64, 4.24, 27.59], [-4.31, 1.13, 43.16], [-6.62, 1.91, 41.44], [-6.15, -0.47, 39.43], [-4.29, 1.1, 37.46], [-6.6, 1.89, 35.73], [-6.15, -0.48, 33.04], [-4.29, 1.09, 31.49], [-6.54, 1.86, 29.14], [-6.18, -0.5, 27.51], [-1.53, 9.05, 43.16], [-3.84, -1.26, 41.44], [-3.37, 7.45, 39.43], [-1.51, 9.02, 37.46], [-3.82, -1.28, 35.73], [-3.37, 7.44, 33.04], [-1.51, 9.02, 31.48], [-3.8, -1.31, 28.95], [-3.26, 7.38, 27.46]], "largest_force_eV_per_A": 0.027}, "notes_on_the_results": {"warnings": ["Alone, the slab of Nb₂O₅ has states deep in its gap, as a face that isn't fully reconstructed does. Its bare levels, the dipole and the work may therefore be far from a real surface's, and so may the line-up where the crystals hardly bond.", "The Fermi level has reached r²SCAN's own conduction band, whose carriers hold it back, so the barriers are less sure. The edges are read just behind the relaxed atoms.", "Sb₂Te has few states at its Fermi level, which its faces, strain or doping can therefore move, and it's calculated without spin–orbit coupling. On this k-mesh its slab shows a gap of 0.14 eV, within which that level is unsure, and the standard errors allow half of it."]}, "run_times": ["structure search with the learned potential PET-MAD and D3 (231 atoms): 526 s on 16 vCPUs (Intel Xeon).", "r²SCAN+rVV10 potentials and edges of a bulk crystal in our DFT code (14 atoms): 8 s on 16 vCPUs (Intel Xeon).", "HSE06 band edges of a bulk crystal in our DFT code (14 atoms): 19 s on 16 vCPUs (Intel Xeon).", "r²SCAN+rVV10 relaxation of a slab in our DFT code, 5 runs (63 to 231 atoms): 59 to 716 s each on 16 vCPUs (AMD EPYC, Intel Xeon).", "r²SCAN+rVV10 single point of a slab in our DFT code, 2 runs (231 atoms): 356 to 603 s each on 60 vCPUs (Intel Xeon).", "r²SCAN+rVV10 single point of a slab in our DFT code, 3 runs (63 to 168 atoms): 78 to 320 s each on 16 vCPUs (AMD EPYC)."]}